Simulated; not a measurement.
{"material": "amorphous Si₈₀La₂₀ oxide", "family": "silicate, aluminate and oxynitride glasses", "design": {"Al": 0, "Mg": 0, "Sr": 0, "La": 20, "Y": 0, "Sc": 0, "Ta": 0, "Ti": 0, "nitrogen": 0}, "nominal_atomic_percent": {"Si": 27.59, "La": 6.9, "O": 65.52}, "method": "One small cell of this glass, which a learned potential quenched from the melt. r²SCAN in the DFT code relaxed the atoms without spin, in a cell whose volume the potential had set, and HSE06 was run on the result. A gap lies between a cell's highest filled and lowest empty levels at Γ, so tail and defect states count. The formation energy is from the elements' crystals and O₂ and N₂ molecules, with no correction. The quench is many orders of magnitude faster than any real melt's, and the glass has no hydrogen or pores, so a deposited film may be denser or lighter. This composition may crystallise or unmix when it is really melted.", "check_against_measurements": "None of these values has been checked against measurements.", "atoms_in_the_cell": {"La": 6, "O": 53, "Si": 22}, "shows_crystalline_order": false, "formation_energy_ev_per_atom": -3.079, "r2scan_gap_ev": 4.208, "hse06_gap_ev": 5.562, "relaxation": {"converged": true, "steps": 9, "energy_change_ev": -0.159, "largest_force_left_ev_per_angstrom": 0.06}, "structure_from_the_learned_potential": {"cubic_cell_side_angstrom": 10.733, "positions_angstrom": {"La": [[8.92, 8.621, 6.935], [10.585, 0.01, 4.543], [3.392, 0.057, 1.431], [6.365, 10.189, 4.231], [7.131, 3.165, 4.986], [6.246, 5.831, 2.196]], "O": [[6.472, 2.256, 9.851], [5.368, 0.695, 8.111], [2.281, 6.581, 10.052], [4.656, 6.702, 8.784], [9.402, 6.157, 7.501], [9.478, 10.692, 2.13], [4.255, 9.679, 3.547], [6.16, 3.94, 1.09], [8.387, 1.591, 3.806], [7.027, 9.848, 2.056], [5.262, 1.412, 1.378], [9.606, 1.918, 8.767], [2.862, 5.171, 3.589], [3.871, 4.669, 5.925], [1.716, 1.44, 0.767], [5.315, 1.5, 5.31], [3.162, 8.691, 0.693], [2.97, 4.799, 8.31], [6.106, 7.05, 0.297], [8.71, 4.391, 9.274], [8.954, 8.04, 2.301], [9.494, 6.744, 10.133], [1.717, 10.033, 3.384], [10.261, 8.791, 8.655], [7.439, 2.17, 7.358], [1.718, 3.93, 1.657], [2.697, 8.149, 5.122], [9.705, 4.395, 5.543], [6.525, 9.489, 6.581], [8.193, 4.716, 3.438], [7.891, 1.948, 1.175], [0.16, 4.071, 7.873], [5.283, 3.47, 7.805], [2.945, 0.138, 5.499], [1.786, 6.643, 1.833], [8.694, 9.276, 4.587], [3.187, 2.629, 4.346], [7.838, 10.604, 8.47], [5.886, 8.974, 9.132], [10.359, 2.372, 2.158], [0.17, 5.18, 3.289], [9.301, 6.783, 4.619], [2.424, 7.424, 7.596], [0.91, 6.11, 6.096], [0.584, 8.387, 0.347], [8.829, 9.234, 0.038], [0.419, 8.758, 6.013], [7.269, 6.736, 8.674], [6.826, 7.557, 3.895], [0.135, 3.373, 10.473], [5.349, 4.241, 3.893], [3.187, 2.347, 6.91], [9.423, 0.493, 6.508]], "Si": [[10.024, 8.319, 10.146], [8.965, 1.538, 2.267], [6.307, 10.083, 8.058], [3.701, 1.589, 5.533], [8.486, 9.464, 1.576], [6.066, 2.164, 8.334], [2.001, 7.613, 0.554], [3.814, 4.166, 4.379], [1.576, 7.637, 6.22], [2.896, 9.596, 4.402], [3.08, 6.403, 8.677], [10.039, 3.424, 9.122], [5.944, 7.371, 9.489], [8.672, 5.98, 8.989], [9.545, 5.238, 4.11], [0.823, 2.721, 1.057], [8.669, 1.101, 7.771], [8.39, 7.863, 3.815], [3.762, 3.837, 7.302], [10.507, 5.175, 6.759], [1.61, 5.24, 2.566], [6.354, 2.397, 0.745]]}}, "structure_relaxed_by_dft": {"cubic_cell_side_angstrom": 10.733, "positions_angstrom": {"La": [[8.954, 8.634, 6.94], [10.61, 0.011, 4.496], [3.41, 0.03, 1.361], [6.345, 10.137, 4.234], [7.045, 3.155, 4.943], [6.179, 5.868, 2.204]], "O": [[6.489, 2.378, 9.813], [5.396, 0.7, 8.143], [2.251, 6.545, 10.029], [4.673, 6.699, 8.836], [9.436, 6.186, 7.546], [9.487, 10.715, 2.129], [4.228, 9.694, 3.517], [6.218, 3.975, 1.124], [8.285, 1.572, 3.78], [7.046, 9.862, 2.064], [5.223, 1.454, 1.257], [9.615, 1.926, 8.749], [2.836, 5.164, 3.576], [3.859, 4.63, 5.886], [1.656, 1.394, 0.874], [5.256, 1.472, 5.295], [3.218, 8.619, 0.665], [3.001, 4.794, 8.285], [6.143, 7.087, 0.326], [8.712, 4.4, 9.285], [8.999, 8.064, 2.305], [9.514, 6.748, 10.171], [1.67, 9.945, 3.379], [10.278, 8.773, 8.662], [7.448, 2.158, 7.321], [1.681, 3.914, 1.662], [2.742, 8.124, 5.122], [9.749, 4.429, 5.577], [6.544, 9.482, 6.598], [8.172, 4.719, 3.515], [7.885, 1.943, 1.135], [0.181, 4.094, 7.92], [5.283, 3.45, 7.737], [2.878, 0.125, 5.466], [1.788, 6.634, 1.813], [8.727, 9.305, 4.58], [3.118, 2.598, 4.339], [7.867, 10.609, 8.474], [5.902, 8.984, 9.151], [10.304, 2.393, 2.225], [0.145, 5.199, 3.291], [9.316, 6.804, 4.643], [2.471, 7.442, 7.605], [0.938, 6.125, 6.132], [0.623, 8.407, 0.339], [8.842, 9.238, 0.036], [0.463, 8.766, 6.025], [7.29, 6.763, 8.7], [6.876, 7.583, 3.892], [0.095, 3.332, 10.511], [5.291, 4.172, 3.835], [3.151, 2.332, 6.909], [9.44, 0.497, 6.495]], "Si": [[10.042, 8.323, 10.158], [8.914, 1.537, 2.264], [6.328, 10.089, 8.066], [3.648, 1.563, 5.526], [8.499, 9.474, 1.582], [6.089, 2.172, 8.311], [2.018, 7.596, 0.524], [3.766, 4.115, 4.344], [1.621, 7.657, 6.235], [2.88, 9.568, 4.374], [3.099, 6.394, 8.678], [10.033, 3.428, 9.148], [5.963, 7.391, 9.524], [8.685, 5.996, 9.024], [9.541, 5.256, 4.15], [0.778, 2.684, 1.109], [8.678, 1.1, 7.75], [8.436, 7.892, 3.812], [3.757, 3.81, 7.268], [10.532, 5.203, 6.805], [1.582, 5.241, 2.551], [6.361, 2.437, 0.715]]}}, "run_times": ["a learned potential's quench at 7 K/ps in LAMMPS, 4 melts to a run, 4 runs (400 to 403 atoms): 2,944 to 3,125 s each on 4 vCPUs (AMD EPYC, Intel Xeon).", "a learned potential's quench of 6 small cells in LAMMPS (81 atoms): 172 s on 4 vCPUs (AMD EPYC).", "r²SCAN relaxation, 6 runs (79 to 81 atoms): 51 to 128 s each on 16 vCPUs (Intel Xeon).", "r²SCAN single point, 6 runs (79 to 81 atoms): 8 to 15 s each on 16 vCPUs (Intel Xeon).", "HSE06 single point, 6 runs (79 to 81 atoms): 19 to 40 s each on 16 vCPUs (Intel Xeon)."]}